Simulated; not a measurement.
{"material": "Pm-3m HoRh(100) on P2₁/c Ag₂SiS₃(001)", "family": "metals on semiconductors and insulators", "design": {"substrate": "Ag2SiS3", "film": "HoRh", "fit": 1}, "method": "One abrupt interface between two stoichiometric slabs in vacuum, at 0 K, with the film strained to the substrate. Indices are on the axes of each space group's standard setting. Each crystal was relaxed beforehand in r²SCAN+rVV10 in VASP. The learned potential PET-MAD ranked its faces and endings, and with D3 chose the arrangement, and but for magnetic metals and some other magnets set the film's thinning and inner displacements and each slab's far face, which DFT holds as they are. r²SCAN+rVV10 in our DFT code (PAW, 480 eV, dipole correction) relaxed up to 6 Å on each side of the interface, and the same atoms of each slab alone, for up to three pairs of endings. The values are those of the pair with the highest work of separation less the cost of its two cuts, which is the potential's less what the bare slabs gain in DFT. Band edges are those of the unstrained bulk crystals in HSE06, plus any spin–orbit shift from r²SCAN in VASP, lined up by the atoms' potentials in each slab's middle, and followed to the interface along any field there.", "check_against_measurements": {"summary": "The barriers were compared with published measurements on 249 pairs, whatever face was measured and with a pair's two barriers related by its measured gap, and were 0.45 eV off for electrons and 0.53 for holes (root mean square), with the largest misses on wide gaps. Their differences between two substrates under one metal beat predicting none, though for electrons only narrowly without the gaps of over 5 eV, but those between two metals on one substrate didn't: they were 0.44 eV off against 0.38, though 70% of those measured at 0.2 eV or more had the right sign. The works were compared with those of 62 pairs, mostly from liquid drops on ceramics or glass and then raised by 28% (the median by which the solid metals' calculated surface energies exceed their liquids' measured surface tensions), and were 0.76 J/m² too high on average, most of all on nitrides, SiC and diamond, and their differences were worse than predicting none (1.04 against 0.54 J/m²). The dipole is unchecked. Where two metals' barriers were calculated to differ by 0.65 eV or more, the measured difference was typically a third of that, so a ranking of metals is the calculation's, and may not hold in real contacts. The 25 electron barriers that were calculated at 0.6 eV or less, with 1.5 eV or more for holes, were 0.5 eV too low on average. About a fifth of the library was added after this comparison: most of its magnets, ordered alloys and semimetals, every crystal of over 24 atoms, and those with Pr, Nd or a noble gas. Eleven electron barriers with those metals, seven of them Cr's, were then 0.77 eV off, or 0.43 without Cr on BN, which was 2.2 eV too low. Three more were stopped unfinished.", "properties": {"electron barrier": {"bar": "missed, with an error in a change of substrate of 0.63 eV, against a bar of 0.40 and 1.31 for predicting no change", "least_change_taken_as_resolved": "0.65 eV"}, "hole barrier": {"bar": "missed, with an error in a change of substrate of 0.80 eV, against a bar of 0.40 and 1.71 for predicting no change", "least_change_taken_as_resolved": "0.8 eV"}}, "failed": {"a barrier's change between two metals on one substrate": "an error of 0.44 eV, against a bar of 0.40 and 0.38 for predicting no change", "work of separation": "an error in a change of 1.04 J/m², against a bar of 0.45 and 0.54 for predicting no change"}}, "known_limit": "Against measurements of liquid metals on crystals with a gap, this method's works of separation did worse than predicting no change. They are those of ideal, clean faces, and can be many times the measured ones, above all on diamond, SiC and nitrides. Where our DFT code holds a lanthanide's 4f shell in the core, it uses pslibrary's PAW files with an added f projector. That projector was set by agreement with VASP, so a repeat in VASP isn't wholly independent.", "warnings": ["The 4f electrons of Ho are held in the core, as for a trivalent atom, by pslibrary's PAW files with an added f projector that was set by agreement with VASP.", "Nothing tests how far the two crystals would react in time, or whether this interface could be grown. Other faces, endings or oxygen contents can give very different values."], "caution": "Some of these results are doubtful; see the notes after them.", "substrate": {"formula": "Ag2SiS3", "space_group": "P2_1/c", "lattice_lengths_A": [6.587, 6.612, 13.043], "face": "(001)", "cells_in_the_ending": 1, "outer_planes_before_relaxing": "Ag, S₂ at 1.2 Å, Ag at 1.7 Å, Si₂S at 2.8 Å (the cut goes through a plane of Ag₂, and leaves it partly filled, with Ag)", "on_the_relaxed_bare_face": "each element's outermost atom lies at a depth of 0.0 Å for Ag, 0.1 Å for S and 2.0 Å for Si", "hse06_gap_eV": 2.51, "r2scan_rvv10_gap_without_spin_orbit_coupling_eV": 1.82, "spin_orbit_coupling_included": true, "bare_ionisation_energy_eV": 6.12, "bare_electron_affinity_eV": 3.62}, "film": {"formula": "HoRh", "space_group": "Pm-3m", "lattice_lengths_A": [3.374, 3.374, 3.374], "face": "(100)", "cells_in_the_ending": 1, "outer_planes_before_relaxing": "Ho, Rh at 1.7 Å", "on_the_relaxed_bare_face": "each element's outermost atom lies at a depth of 0.0 Å for Ho and 1.5 Å for Rh", "note": "The lattice lengths are the unstrained crystal's, and the bare levels the strained film's.", "bare_work_function_eV": 3.96}, "fit": "4 cells of HoRh(100) on 1 of Ag₂SiS₃(001), with [001] along [100], in 43.6 Å² and 80 atoms; the film is strained by −2.0% and −2.4% in the plane and +2.6% along its normal", "values": {"electron_barrier_eV": -0.07, "hole_barrier_eV": 2.58, "work_of_separation_J_per_m2": 2.08, "shortest_distance_across_A": 2.89, "interface_dipole_eV": 0.42}, "standard_errors": {"electron_barrier_eV": 0.2, "hole_barrier_eV": 0.2, "interface_dipole_eV": 0.2}, "definitions": {"electron_barrier_eV": "The substrate's conduction edge less the Fermi level.", "hole_barrier_eV": "The Fermi level less the substrate's valence edge.", "work_of_separation_J_per_m2": "The energy to part the interface into two relaxed slabs, with the film still strained.", "shortest_distance_across_A": "The shortest distance between an atom of the substrate and one of the film.", "interface_dipole_eV": "How far joining raises the film's levels against the substrate's, from where a common vacuum level puts them.", "standard_errors": "Rough allowances for tied endings, a field in a slab, charge in r²SCAN's bands or a semimetal's gap on the k-mesh. They aren't statistical, and leave out the method's own error."}, "search": ["the learned potential PET-MAD, with D3's dispersion, relaxed 32 placings of 4 pairs of endings, and has a work of separation of 2.04 J/m² for this one", "Ag₂SiS₃ ends, before relaxing and in one cell of its face, in Ag, S₂ at 1.2 Å, Ag at 1.7 Å, Si₂S at 2.8 Å (the cut goes through a plane of Ag₂, and leaves it partly filled, with Ag)", "HoRh ends, before relaxing and in one cell of its face, in Ho, Rh at 1.7 Å", "the potential has no spin, and was given Y in place of Ho"], "other_endings": ["in the same DFT with Ag₂SiS₃ ending in Ag, S₂ at 1.1 Å, Ag at 1.6 Å, Si₂S at 2.8 Å (the cut goes through a plane of Ag₂, and leaves it partly filled, with Ag), which ranks 0.00 J/m² behind: electron barrier −0.08 eV, hole barrier 2.58 eV, dipole +0.42 eV and work of separation 2.08 J/m², with a bare ionisation energy of 6.12 eV for Ag₂SiS₃ and Ho–Ag nearest across (its joined cell's furthest atom, of Ag, moved 2.34 Å; less sure, for charge in r²SCAN's own bands, a negative barrier, a rearranged joined cell and a rearranged bare slab)", "in the same DFT with Ag₂SiS₃ ending in Ag, S₂ at 1.1 Å, Ag at 1.6 Å, Si₂S at 2.8 Å (the cut goes through a plane of Ag₂, and leaves it partly filled, with Ag) and HoRh ending in Rh, Ho at 1.7 Å, which ranks 0.45 J/m² behind: electron barrier 1.03 eV, hole barrier 1.48 eV, dipole −0.33 eV and work of separation 1.62 J/m², with a bare ionisation energy of 6.12 eV for Ag₂SiS₃, a bare work function of 4.31 eV for HoRh and Rh–S nearest across (its joined cell's furthest atom, of Ag, moved 1.07 Å; less sure, for a rearranged bare slab)", "another pair of endings ties with the first, in this ranking or in the potential's alone, so its values could have come first"], "bonding": "shortest distance across 2.89 Å (Ho–Ag, the film's atom first); contacts within 1.17 times their covalent radii and 0.7 Å of both atoms' shortest: Ho–Ag 18.4 per nm² at 2.89–3.19 Å, Ho–S 18.4 per nm² at 2.94–3.30 Å", "structure": {"cell_A": [[6.587, 0.0, 0.0], [0.0, 6.612, 0.0], [0.0, 0.0, 50.4]], "symbols": "Ag S S Ag S Si Si S Ag S S Ag Ag S S Ag S Si Si S Ag S S Ag Ag S S Ag S Si Si S Ag S S Ag Ag S S Ag S Si Si S Ag S S Ag Rh Ho Rh Ho Rh Ho Rh Ho Rh Ho Rh Ho Rh Ho Rh Ho Rh Ho Rh Ho Rh Ho Rh Ho Rh Ho Rh Ho Rh Ho Rh Ho", "substrate_atoms": 48, "positions_from_the_learned_potential_A": [[1.05, 6.54, 7.53], [6.02, 1.67, 7.61], [2.57, 4.67, 7.75], [0.33, 3.82, 8.54], [3.08, 1.17, 9.31], [5.25, 1.03, 9.45], [3.2, 5.61, 9.52], [5.35, 5.49, 9.76], [1.73, 2.57, 10.9], [5.89, 2.0, 11.2], [2.25, 4.99, 11.29], [4.2, 3.53, 12.39], [0.81, 0.22, 12.42], [2.74, 1.68, 13.51], [5.68, 5.32, 13.57], [3.27, 5.88, 14.05], [6.18, 2.18, 15.01], [1.76, 2.28, 15.27], [6.29, 4.33, 15.3], [1.87, 4.44, 15.56], [4.78, 0.73, 16.52], [2.37, 1.29, 17.0], [5.31, 4.94, 17.06], [0.66, 6.39, 18.15], [3.86, 3.08, 18.18], [5.79, 1.63, 19.28], [2.14, 4.6, 19.33], [6.32, 4.04, 19.81], [2.65, 1.13, 20.77], [4.81, 1.03, 21.03], [2.76, 5.59, 21.07], [4.92, 5.48, 21.33], [1.24, 2.57, 22.29], [5.42, 2.01, 22.77], [1.77, 4.98, 22.82], [3.71, 3.53, 23.92], [0.32, 0.22, 23.95], [2.43, 1.72, 25.29], [5.17, 5.45, 25.26], [2.75, 5.91, 25.11], [5.77, 2.25, 26.57], [1.34, 2.38, 26.91], [5.85, 4.41, 26.91], [1.44, 4.55, 26.8], [5.1, 1.6, 28.95], [1.84, 1.81, 28.95], [5.28, 4.93, 28.94], [2.08, 5.18, 29.11], [5.23, 1.73, 42.87], [3.58, 3.38, 41.45], [5.23, 1.73, 39.62], [3.59, 3.38, 37.93], [5.23, 1.73, 36.2], [3.58, 3.39, 34.44], [5.26, 1.76, 32.7], [3.59, 3.36, 30.91], [1.94, 1.73, 42.87], [0.29, 3.38, 41.45], [1.94, 1.73, 39.62], [0.29, 3.38, 37.93], [1.94, 1.73, 36.2], [0.3, 3.39, 34.44], [1.93, 1.73, 32.65], [0.27, 3.37, 30.87], [5.23, 5.03, 42.87], [3.58, 0.07, 41.45], [5.23, 5.04, 39.62], [3.59, 0.08, 37.93], [5.23, 5.04, 36.2], [3.59, 0.07, 34.47], [5.23, 5.03, 32.65], [3.61, 0.1, 31.04], [1.94, 5.03, 42.87], [0.29, 0.07, 41.45], [1.94, 5.04, 39.62], [0.29, 0.08, 37.93], [1.94, 5.04, 36.2], [0.3, 0.07, 34.44], [1.91, 5.01, 32.62], [0.28, 0.09, 30.91]], "relaxed_positions_A": [[1.05, 6.54, 7.53], [6.02, 1.67, 7.61], [2.57, 4.67, 7.75], [0.33, 3.82, 8.54], [3.08, 1.17, 9.31], [5.25, 1.03, 9.45], [3.2, 5.61, 9.52], [5.35, 5.49, 9.76], [1.73, 2.57, 10.9], [5.89, 2.0, 11.2], [2.25, 4.99, 11.29], [4.2, 3.53, 12.39], [0.81, 0.22, 12.42], [2.74, 1.68, 13.51], [5.68, 5.32, 13.57], [3.27, 5.88, 14.05], [6.18, 2.18, 15.01], [1.76, 2.28, 15.27], [6.29, 4.33, 15.3], [1.87, 4.44, 15.56], [4.78, 0.73, 16.52], [2.37, 1.29, 17.0], [5.31, 4.94, 17.06], [0.66, 6.39, 18.15], [3.86, 3.08, 18.18], [5.79, 1.63, 19.28], [2.14, 4.6, 19.33], [6.32, 4.04, 19.81], [2.65, 1.13, 20.77], [4.81, 1.03, 21.03], [2.76, 5.59, 21.07], [4.92, 5.48, 21.33], [1.24, 2.57, 22.29], [5.42, 2.01, 22.77], [1.77, 4.98, 22.82], [3.71, 3.53, 23.92], [0.32, 0.22, 23.95], [2.3, 1.72, 25.17], [5.18, 5.38, 25.18], [2.79, 5.94, 25.27], [5.72, 2.23, 26.55], [1.29, 2.35, 26.89], [5.82, 4.38, 26.89], [1.41, 4.52, 26.76], [5.04, 1.53, 28.97], [1.82, 1.78, 28.89], [5.26, 4.9, 28.9], [2.12, 5.22, 29.09], [5.23, 1.72, 42.78], [3.58, 3.37, 41.36], [5.23, 1.72, 39.53], [3.58, 3.38, 37.84], [5.23, 1.73, 36.11], [3.58, 3.38, 34.4], [5.26, 1.76, 32.65], [3.59, 3.36, 30.91], [1.93, 1.72, 42.78], [0.29, 3.37, 41.36], [1.93, 1.72, 39.53], [0.29, 3.38, 37.84], [1.94, 1.73, 36.11], [0.29, 3.38, 34.39], [1.92, 1.74, 32.6], [0.27, 3.37, 30.84], [5.23, 5.03, 42.78], [3.58, 0.07, 41.36], [5.23, 5.03, 39.53], [3.58, 0.07, 37.84], [5.23, 5.03, 36.11], [3.58, 0.07, 34.44], [5.24, 5.01, 32.6], [3.6, 0.08, 31.09], [1.93, 5.03, 42.78], [0.29, 0.07, 41.36], [1.93, 5.03, 39.53], [0.29, 0.07, 37.84], [1.94, 5.03, 36.11], [0.29, 0.07, 34.4], [1.9, 5.0, 32.61], [0.27, 0.08, 30.91]], "largest_force_eV_per_A": 0.032}, "notes_on_the_results": {"warnings": ["Ag₂SiS₃'s bare levels, and so the dipole, are those of its partly filled plane, and may be far from a real surface's. So may the line-up, where the crystals hardly bond.", "The Fermi level has reached r²SCAN's own conduction band, whose carriers hold it back, so the barriers are less sure. The edges are read just behind the relaxed atoms.", "A negative barrier's size isn't reliable, since the edges were corrected after the charge had settled, and the k-mesh misses the band's extremum. It means that there is little or no barrier, and that the other is about the gap.", "The joined cell has rearranged, moving an atom of Ag in Ag₂SiS₃ by 2.5 Å, and another search could end elsewhere."]}, "run_times": ["structure search with the learned potential PET-MAD and D3 (80 atoms): 162 s on 16 vCPUs (AMD EPYC).", "r²SCAN+rVV10 potentials and edges of a bulk crystal in our DFT code (24 atoms): 13 s on 16 vCPUs (AMD EPYC).", "HSE06 band edges of a bulk crystal in our DFT code (24 atoms): 30 s on 60 vCPUs (AMD EPYC).", "r²SCAN+rVV10 relaxation of a slab in our DFT code, 7 runs (32 to 80 atoms): 53 to 1,788 s each on 16 vCPUs (Intel Xeon).", "r²SCAN+rVV10 single point of a slab in our DFT code, 7 runs (32 to 80 atoms): 40 to 1,285 s each on 16 vCPUs (Intel Xeon)."]}